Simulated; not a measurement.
{"property": "how strain changes a point defect's energies", "host": "monoclinic ZrO2", "formula": "ZrO2", "defect": "Sc on a site of Zr paired with Sc on a site of Zr", "symbol": "Sc_Zr–Sc_Zr", "method": "Plane-wave PAW DFT, in a supercell of 144 sites with one k-point away from Γ, Gaussian smearing of 0.01 eV and no symmetry, at 0 K and without vibrations, dispersion or spin–orbit coupling. Each charge starts from its own lowest site, structure and spin, which a search of many sites, rebonded shapes and random moves had found in r²SCAN and HSE06, without strain and with an older build. HSE06 relaxed the atoms to 0.005 eV/Å without strain, and to 0.01 at each strain of the series. DD-r²SCAN and r²SCAN each moved the atoms again, without strain. Each method has its own lattice and elastic constants, and its cutoff's middle is 510 eV in HSE06, 570 eV in DD-r²SCAN and 570 eV in r²SCAN. DD-r²SCAN is a dielectric-dependent global hybrid on r²SCAN, whose 20.6% of exact exchange is the inverse of r²SCAN's optical permittivity. Each relaxed cell was searched for lower electronic states. A strained one starts from the unstrained structure and magnetic order, so another form may come lower under strain. Dipoles come from the stress less the perfect supercell's, averaged over the defect's own symmetry. Charged formation energies have Kumagai and Oba's correction, with r²SCAN's static permittivity and its slope in the strain. Their dipoles take the band edge's own slope, in place of the program's estimated offset.", "known_error": "Against measurements, and as a share of their mean size, HSE06 missed the volumes of 12 dopants in Si, Ge, GaAs and diamond by 20% on average, the pressure shifts of 16 levels in Si, Ge, GaAs and InP by 19%, and the traceless dipoles of 6 defects in Si and diamond by 26%, with every clear sign right. Most of those levels' shifts are largely the band's own. No other host was checked, and so no oxide or nitride.", "definitions": "Strain and stress are positive in tension. The conventional cell's a lies along x and its b in the plane of x and y, and tensors are listed as xx, yy, zz, yz, xz and xy. The elastic dipole is minus the formation energy's slope in the strain, with the atoms' chemical potentials fixed. The relaxation volume is that energy's slope in the pressure, where 1 Å³ is 6.24 meV/GPa. It's the crystal's change of volume at a fixed number of sites. An atom's listed neighbours are only its nearest, and may leave out bonds that are over about a tenth longer. A charged defect's values depend on where its electrons go, and have the Fermi level tied to the valence band's top unless they name the conduction band. Where a strain splits either edge, dipoles and slopes take its mean, while the series takes the highest valence state and the lowest conduction one. Under biaxial strain the crystal is a film on the named plane with a free face, and under uniaxial stress a bar along the named direction with free sides, both by linear elasticity. The values hold only for the printed form and its copies under the host's symmetry. Any form on an unlike site or along an unlike bond wasn't strained, though it can lie close in energy and have slopes of the other sign.", "notes": ["At the charge -2: In the search this pair lay above its separated parts at every Fermi level, so it isn't bound, and would last only while they can't move."], "host_crystal": {"space_group": "P2_1/c", "a_b_c_Å": {"HSE06": [5.15, 5.197, 5.323], "DD-r²SCAN": [5.135, 5.199, 5.305], "r²SCAN": [5.153, 5.225, 5.33]}, "β_in_HSE06_degrees": 99.6, "volume_per_atom_Å3": {"HSE06": 11.71, "DD-r²SCAN": 11.65, "r²SCAN": 11.8}, "bulk_modulus_GPa": {"HSE06": 203, "DD-r²SCAN": 185, "r²SCAN": 176}, "elastic_constants_in_HSE06_GPa": {"C11": 344, "C12": 177, "C13": 107, "C15": 45, "C22": 393, "C23": 170, "C25": -6, "C33": 293, "C35": 1, "C44": 87, "C46": -10, "C55": 92, "C66": 130}, "band_gap_eV": {"HSE06": 5.3, "DD-r²SCAN": 6.02, "r²SCAN": 4.15}, "gap_under_pressure_meV_per_GPa": {"HSE06": -3.6, "DD-r²SCAN": 1.9, "r²SCAN": 0.8}, "dipole_to_add_per_unit_charge_for_the_conduction_band_in_HSE06_eV": [0.1, 3.7, -3.5, 0.0, -2.1, 0.0]}, "states": [{"charge": 0, "net_spin_μB": 0, "structure_in_HSE06": {"point_group_within_0.1_Å": "1", "in_words": "One Sc has 7 O at 2.07 to 2.23 Å, and lies 0.19 Å from a site of Zr, which in the perfect crystal has 7 neighbours at a mean 2.15 Å. One Sc has 7 O at 2.07 to 2.31 Å, and lies on a site of Zr, which in the perfect crystal has 7 neighbours at a mean 2.15 Å. One O lies between the sites, with 1 O at 1.45 Å, 1 Sc at 2.08 Å and 1 Sc at 2.25 Å. A site of O, which in the perfect crystal has 3 neighbours at a mean 2.08 Å, is empty, with 2 Sc at 2.15 to 2.23 Å and 1 Zr at 2.28 Å from its middle. The host's other largest moves are O by 0.50 Å.", "nearest_atoms_Å": ["Sc -1.38 1.55 0.19", "O -0.20 -0.14 0.42", "Sc 1.69 -1.25 -0.13", "O -0.29 0.40 1.76", "O 0.46 -2.79 0.50", "O -2.00 2.91 -1.24", "O 0.43 2.52 0.52", "O -2.42 2.94 1.42", "O 0.80 -1.79 -2.00", "O 2.37 0.29 1.20", "O 3.20 -2.33 -1.21", "O 2.78 -2.28 1.44", "O -2.85 0.27 1.23", "O -2.26 0.32 -1.44", "Zr -0.90 -0.86 -2.53", "O 2.74 0.35 -1.44"]}, "Bader_charges_and_volumes_in_HSE06": "Sc +2.15 e and 8.4 Å³; Sc +2.18 e and 8.4 Å³; O -0.71 e and 12.2 Å³; the perfect host's O -1.36 e and 12.7 Å³; the perfect host's Zr +2.73 e and 9.8 Å³", "elastic_dipole_eV": {"HSE06": [1.7, -2.8, -2.8, -1.0, 2.9, 1.6], "DD-r²SCAN": [2.1, -3.4, -1.8, -1.1, 2.6, 1.7], "r²SCAN": [1.6, -3.0, -2.4, -1.0, 2.7, 1.9]}, "relaxation_volume_Å3": {"HSE06": -1.2, "DD-r²SCAN": -0.8, "r²SCAN": -1.4}, "slopes_of_the_formation_energy": {"meV_per_%_of_biaxial_strain": {"(0 0 1)": {"HSE06": -4, "DD-r²SCAN": 4, "r²SCAN": -1}}, "meV_per_%_of_strain_under_uniaxial_stress": {"[1 0 0]": {"HSE06": -17, "DD-r²SCAN": -22, "r²SCAN": -15}}}}, {"charge": -2, "net_spin_μB": 0, "structure_in_HSE06": {"point_group_within_0.1_Å": "1", "in_words": "One Sc has 7 O at 2.06 to 2.33 Å, and lies on a site of Zr, which in the perfect crystal has 7 neighbours at a mean 2.15 Å. A second has the same distances.", "nearest_atoms_Å": ["Sc -0.22 1.50 1.30", "Sc 0.22 -1.50 -1.30", "O -1.95 0.41 1.02", "O -1.50 -0.39 -1.61", "O -0.97 -3.01 -0.55", "O -1.41 3.02 2.08", "O 0.93 -0.05 0.13", "O -0.98 2.21 -0.57", "O -0.54 -2.20 -3.20", "O 0.46 0.03 2.77", "O 1.39 2.65 0.33", "O 1.82 -2.63 -2.29", "O 1.36 0.07 -2.52", "O 1.39 -2.60 0.38", "O 0.95 2.59 3.00"]}, "Bader_charges_and_volumes_in_HSE06": "Sc +2.18 e and 8.3 Å³; Sc +2.18 e and 8.3 Å³", "elastic_dipole_eV": {"HSE06": [5.7, -2.1, -4.6, 0.1, -0.5, 0.0], "DD-r²SCAN": [6.7, -3.0, -1.9, 0.1, -1.0, 0.0], "r²SCAN": [5.9, -3.3, -2.3, 0.1, -0.8, 0.0]}, "relaxation_volume_Å3": {"HSE06": 0.0, "DD-r²SCAN": 1.8, "r²SCAN": 1.3}, "relaxation_volume_with_the_Fermi_level_at_the_conduction_band_Å3": {"HSE06": 1.1, "DD-r²SCAN": 1.2, "r²SCAN": 1.1}, "slopes_of_the_formation_energy": {"meV_per_%_of_biaxial_strain": {"(0 0 1)": {"HSE06": -82, "DD-r²SCAN": -59, "r²SCAN": -53}}, "meV_per_%_of_strain_under_uniaxial_stress": {"[1 0 0]": {"HSE06": -74, "DD-r²SCAN": -86, "r²SCAN": -79}}}}], "levels": [{"transition": "(0/-2)", "notes": ["These charges' lowest forms are different centres, on unlike sites, along unlike axes or with their parts exchanged. So this level and its shifts hold only if the defect can move from one to the other."], "above_the_valence_band_eV": {"HSE06": 1.3, "DD-r²SCAN": 1.58, "r²SCAN": 0.49}, "growth_of_its_distance_from_the_valence_band_meV_per_GPa": {"HSE06": 4, "DD-r²SCAN": 8, "r²SCAN": 8}, "growth_of_its_distance_from_the_conduction_band_meV_per_GPa": {"HSE06": -7, "DD-r²SCAN": -6, "r²SCAN": -8}}], "agreement_of_the_methods": "Each of the defect's volumes and slopes has 3 methods. Of the 8 that aren't close to zero, they differ on the sign of 1 (the volume of the charge -2), and their range is a median 34% of the largest size. They agree on the order of the charges' volumes.", "series_in_HSE06": {"hydrostatic_pressure": {"volume_change_%": [-1.5, 0.0, 1.5], "pressure_GPa": [2.91, 0.0, -3.05], "band_gap_eV": [5.294, 5.296, 5.311], "charge_0": {"change_in_formation_energy_meV": [-13, 0, 27], "mean_distance_from_Sc_to_its_7_nearest_O_Å": [2.151, 2.161, 2.173]}, "charge_-2": {"change_in_formation_energy_meV": [20, 0, 11], "mean_distance_from_Sc_to_its_6_nearest_O_Å": [2.146, 2.155, 2.167]}, "(0/-2)_between_different_centres_above_the_valence_band_eV": [1.317, 1.3, 1.292]}, "biaxial_strain_on_(0 0 1)": {"strain_%": [-2.0, -1.0, 0.0, 1.0, 2.0], "stress_GPa": [-8.19, -4.09, 0.0, 3.97, 7.74], "volume_change_per_unit_strain": 1.05, "band_gap_eV": [5.553, 5.396, 5.296, 5.226, 5.17], "rise_of_the_valence_top_beyond_its_mean_slope_meV": [-42, -12, 0, -10, -36], "charge_0": {"change_in_formation_energy_meV": [-6, -1, 0, -10, -31], "mean_distance_from_Sc_to_its_7_nearest_O_Å": [2.143, 2.152, 2.161, 2.171, 2.181]}, "charge_-2": {"change_in_formation_energy_meV": [224, 100, 0, -71, -123], "mean_distance_from_Sc_to_its_6_nearest_O_Å": [2.13, 2.143, 2.155, 2.169, 2.183]}, "(0/-2)_between_different_centres_above_the_valence_band_eV": [1.415, 1.351, 1.3, 1.27, 1.254]}, "uniaxial_stress_along_[1 0 0]": {"strain_%": [-1.0, 0.0, 1.0], "stress_GPa": [-2.3, 0.0, 2.43], "volume_change_per_unit_strain": 0.47, "band_gap_eV": [5.296, 5.296, 5.285], "charge_0": {"change_in_formation_energy_meV": [19, 0, -16], "mean_distance_from_Sc_to_its_7_nearest_O_Å": [2.16, 2.161, 2.163]}, "charge_-2": {"change_in_formation_energy_meV": [77, 0, -72], "mean_distance_from_Sc_to_its_6_nearest_O_Å": [2.154, 2.155, 2.159]}, "(0/-2)_between_different_centres_above_the_valence_band_eV": [1.329, 1.3, 1.272]}}, "run_times": ["HSE06 relaxation and search for lower states of the perfect supercell, in the DFT code (144 atoms): 37 s on one H200.", "HSE06 relaxation and search for lower states, in the DFT code, 2 runs (144 atoms): 37 to 44 s each on one H100.", "HSE06 relaxations and searches for lower states under strain of the perfect supercell, in the DFT code, 2 runs (144 atoms): 54 to 107 s each on one H100.", "HSE06 relaxations and searches for lower states under strain of the perfect supercell, in the DFT code (144 atoms): 51 s on one H200.", "HSE06 relaxations and searches for lower states under strain, in the DFT code, 2 runs (144 atoms): 211 to 226 s each on one H100.", "DD-r²SCAN relaxation and search for lower states of the perfect supercell, in the DFT code (144 atoms): 49 s on one H200.", "DD-r²SCAN relaxation and search for lower states, in the DFT code, 2 runs (144 atoms): 46 to 75 s each on one H100.", "r²SCAN relaxation and search for lower states of the perfect supercell, in the DFT code (144 atoms): 147 s on 8 vCPUs (AMD EPYC).", "r²SCAN relaxation and search for lower states, in the DFT code, 2 runs (144 atoms): 229 to 332 s each on 8 vCPUs (AMD EPYC 9755)."]}